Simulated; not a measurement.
{"formula": "LaIrSbO", "space_group": "P4/nmm", "property": "orbital make-up of the electronic states", "method": {"name": "r²SCAN, with Löwdin's projections of the states", "program": "our DFT code", "known_error": "In our tests on 61 crystals, our DFT code and VASP agreed within 0.05 eV on a centre and 1 point on a share nine times in ten, but another choice of orbitals often changes a share by 10 to 60% of itself, and typically moves a centre by 0.1 eV, or by 0.3 for an early metal's d and 0.7 for a metal's p."}, "notes": ["Our DFT code projects the states on free atoms' orbitals, made orthogonal by Löwdin's method, and our own script averages over energy, so counts and shares are approximate.", "A shell's centre is the mean energy of the middle 80% of its filled states, over all its element's atoms, and its marks are the means around their 10% and 90% points. Its count includes its share of the bonds, so a formally empty shell has one too.", "What a shell has below the lowest energy that is counted, as in the 2s bands of N, O and F, is left out, so its count can be short.", "Energies are from the Fermi level, and states are counted down to −12 eV, or −17 for Sb 5s. A shell may have gaps between its marks, so its centre is a mean and needn't be a level. Weight in a distant band can pull a mark far out, and the centre too.", "Densities of states are of both spins, and are converged to about 5%, except beside narrow peaks and in dips. Those at the Fermi level are averaged over about 0.1 eV, so beside a steep edge they take in its tail.", "The rest of the states lies in shells that aren't named, such as most elements' outer s, or in no orbital, as between the atoms. Most metals' empty p shells aren't projected on, so their neighbours' counts and shares take in part of that weight.", "The d shell of La is wide enough to take in part of the neighbours' states, so its weight in the filled states and at the Fermi level can be too high.", "The f shell of La is empty in the free atom, so its count is mixed in from other states, and its weight in the filled states and at the Fermi level depends much on the projection.", "These states are calculated without spin–orbit coupling, which would split Ir 5d and Sb 5p."], "values": {"filled_shells": {"La 5d": {"electrons_per_atom": 1.4, "centre_eV": -4.69, "lower_mark_eV": -7.0, "upper_mark_eV": -1.7}, "La 4f": {"electrons_per_atom": 0.2, "centre_eV": -3.63, "lower_mark_eV": -5.2, "upper_mark_eV": -0.5}, "Ir 5d": {"electrons_per_atom": 8.2, "centre_eV": -3.34, "lower_mark_eV": -5.6, "upper_mark_eV": -1.6}, "Sb 5s": {"electrons_per_atom": 1.6, "centre_eV": -10.61, "lower_mark_eV": -11.7, "upper_mark_eV": -5.5}, "Sb 5p": {"electrons_per_atom": 3.4, "centre_eV": -4.31, "lower_mark_eV": -6.3, "upper_mark_eV": -1.5}, "O 2p": {"electrons_per_atom": 4.7, "centre_eV": -4.62, "lower_mark_eV": -5.4, "upper_mark_eV": -3.7}}, "states_at_the_fermi_level_per_eV_per_atom": 0.31, "mean_states_per_eV_per_atom_in_ranges_from_the_fermi_level": {"−1.5 to 0 eV": 0.2, "−0.3 to 0 eV": 0.25, "0 to 0.3 eV": 0.44, "0 to 1.5 eV": 0.47}, "shares_at_the_fermi_level_percent": {"Ir 5d": 31, "Sb 5p": 29, "La 5d": 14, "La 4f": 7, "O 2p": 3, "Sb 5s": 1, "the rest": 15}, "states_at_the_fermi_level_per_eV_per_atom_of_its_element": {"La 5d": 0.17, "La 4f": 0.088, "Ir 5d": 0.38, "Sb 5s": 0.007, "Sb 5p": 0.36, "O 2p": 0.039}}, "structure": {"origin_choice": 2, "cell": {"a": 4.218, "c": 9.038}, "sites": [["La", "2c", 0.25, 0.25, 0.372], ["Ir", "2a", 0.75, 0.25, 0], ["Sb", "2c", 0.25, 0.25, 0.831], ["O", "2b", 0.75, 0.25, 0.5]], "relaxed_in": "r²SCAN", "starting_structure": "a guess, made by putting other elements into a known structure and scaling its cell"}, "ground_state": {"method": "r²SCAN", "program": "our DFT code", "energy_above_hull_meV_per_atom": 18, "magnetic_order": "none"}, "notes_on_the_results": {"notes": ["Within 1.5 eV of the Fermi level the density of states, per eV and atom and averaged over about 0.1 eV, is highest (0.75) at +0.95 eV. It stays above half of that from +0.08 to +1.18 eV. Within 1.5 eV of the Fermi level it is lowest (0.12) at the upper end of that range."]}, "run_times": {"this_property": ["Our DFT code, r²SCAN single point with density of states (8 atoms, 324 k-points, 2,048-point k-mesh for the density of states): 15 s on 16 vCPUs (AMD EPYC)."]}}